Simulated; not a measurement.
{"property": "how strain changes a point defect's energies", "host": "polar Hf0.5Zr0.5O2 with its cations ordered", "formula": "HfZrO4", "defect": "La on a site of Hf paired with a vacancy of O", "symbol": "La_Hf–v_O", "method": "Plane-wave PAW DFT, in a supercell of 144 sites with one k-point away from Γ, Gaussian smearing of 0.01 eV and no symmetry, at 0 K and without vibrations, dispersion or spin–orbit coupling. Each charge starts from its own lowest site, structure and spin, which a search of many sites, rebonded shapes and random moves had found in r²SCAN and HSE06, without strain and with an older build. HSE06 relaxed the atoms to 0.005 eV/Å without strain, and to 0.01 at each strain of the series. DD-r²SCAN and r²SCAN each moved the atoms again, without strain. Each method has its own lattice and elastic constants, and its cutoff's middle is 510 eV in HSE06, 570 eV in DD-r²SCAN and 570 eV in r²SCAN. DD-r²SCAN is a dielectric-dependent global hybrid on r²SCAN, whose 20.5% of exact exchange is the inverse of r²SCAN's optical permittivity. Each relaxed cell was searched for lower electronic states, with an open shell's net spin held. A strained one starts from the unstrained structure and magnetic order, so another form may come lower under strain. Dipoles come from the stress less the perfect supercell's, averaged over the defect's own symmetry. Charged formation energies have Kumagai and Oba's correction, with r²SCAN's static permittivity and its slope in the strain. Their dipoles take the band edge's own slope, in place of the program's estimated offset.", "known_error": "Against measurements, and as a share of their mean size, HSE06 missed the volumes of 12 dopants in Si, Ge, GaAs and diamond by 20% on average, the pressure shifts of 16 levels in Si, Ge, GaAs and InP by 19%, and the traceless dipoles of 6 defects in Si and diamond by 26%, with every clear sign right. Most of those levels' shifts are largely the band's own. No other host was checked, and so no oxide or nitride.", "definitions": "Strain and stress are positive in tension. The conventional cell's a lies along x and its b in the plane of x and y, and tensors are listed as xx, yy, zz, yz, xz and xy. The elastic dipole is minus the formation energy's slope in the strain, with the atoms' chemical potentials fixed. The relaxation volume is that energy's slope in the pressure, where 1 Å³ is 6.24 meV/GPa. It's the crystal's change of volume at a fixed number of sites. An atom's listed neighbours are only its nearest, and may leave out bonds that are over about a tenth longer. So these volumes and the series leave out the new site that a vacancy's atom may take elsewhere, which its formation volume and enthalpy would include. A charged defect's values depend on where its electrons go, and have the Fermi level tied to the valence band's top unless they name the conduction band. Where a strain splits either edge, dipoles and slopes take its mean, while the series takes the highest valence state and the lowest conduction one. Under biaxial strain the crystal is a film on the named plane with a free face, and under uniaxial stress a bar along the named direction with free sides, both by linear elasticity. The values hold only for the printed form and its copies under the host's symmetry. Any form on an unlike site or along an unlike bond wasn't strained, though it can lie close in energy and have slopes of the other sign.", "notes": ["By the search it can also take the charge -3, -2 and +2, at which it wasn't strained.", "All the methods share a supercell and k-point that needn't have the host's symmetry. Where an unpaired electron has nearly equal orbitals to choose from, that can pick one or turn the dipole."], "host_crystal": {"space_group": "Pc", "a_b_c_Å": {"HSE06": [5.256, 5.046, 5.072], "DD-r²SCAN": [5.242, 5.034, 5.059], "r²SCAN": [5.265, 5.051, 5.078]}, "β_in_HSE06_degrees": 90.2, "volume_per_atom_Å3": {"HSE06": 11.21, "DD-r²SCAN": 11.13, "r²SCAN": 11.25}, "bulk_modulus_GPa": {"HSE06": 215, "DD-r²SCAN": 227, "r²SCAN": 214}, "elastic_constants_in_HSE06_GPa": {"C11": 370, "C12": 141, "C13": 105, "C22": 415, "C23": 132, "C25": 3, "C33": 406, "C35": 3, "C44": 95, "C46": -2, "C55": 88, "C66": 130}, "band_gap_eV": {"HSE06": 5.63, "DD-r²SCAN": 6.36, "r²SCAN": 4.47}, "gap_under_pressure_meV_per_GPa": {"HSE06": 10.9, "DD-r²SCAN": 13.5, "r²SCAN": 13.0}, "dipole_to_add_per_unit_charge_for_the_conduction_band_in_HSE06_eV": [-0.3, 3.6, 4.3, 0.0, 0.6, 0.0]}, "states": [{"charge": 1, "net_spin_μB": 0, "structure_in_HSE06": {"point_group_within_0.1_Å": "1", "in_words": "One La has 6 O at 2.28 to 2.43 Å and 1 O at 2.76 Å, and lies 0.22 Å from a site of Hf, which in the perfect crystal has 7 neighbours at a mean 2.15 Å. A site of O, which in the perfect crystal has 3 neighbours at a mean 2.11 Å, is empty, with 1 La at 1.86 Å, 1 Hf at 2.38 Å and 1 Zr at 2.38 Å from its middle. The host's other largest moves are O by 0.38 Å and O by 0.31 Å.", "nearest_atoms_Å": ["La 0.37 -0.76 0.37", "O -1.04 2.76 -0.90", "O -0.97 -2.04 1.69", "O 2.31 0.19 -0.46", "O 1.11 0.15 2.40", "Hf -2.32 1.85 0.45", "Zr 0.25 1.88 -2.40", "O -1.17 -2.01 -1.00", "O 1.64 -2.35 -0.97", "O 1.76 -2.28 1.67", "O -1.42 0.66 1.91"]}, "Bader_charges_and_volumes_in_HSE06": "La +2.17 e and 17.9 Å³; the perfect host's Hf +2.78 e and 9.7 Å³; the perfect host's O -1.38 e and 11.9 Å³; the perfect host's Zr +2.74 e and 9.8 Å³", "elastic_dipole_eV": {"HSE06": [12.9, 8.4, 14.4, -0.2, 0.7, 0.4], "DD-r²SCAN": [13.6, 8.2, 14.5, 0.0, 0.7, 0.3], "r²SCAN": [13.2, 8.1, 14.0, 0.0, 0.5, 0.3]}, "relaxation_volume_Å3": {"HSE06": 9.0, "DD-r²SCAN": 8.7, "r²SCAN": 9.0}, "relaxation_volume_with_the_Fermi_level_at_the_conduction_band_Å3": {"HSE06": 10.8, "DD-r²SCAN": 10.9, "r²SCAN": 11.1}, "slopes_of_the_formation_energy": {"meV_per_%_of_biaxial_strain": {"(0 0 1)": {"HSE06": -129, "DD-r²SCAN": -131, "r²SCAN": -128}}, "meV_per_%_of_strain_under_uniaxial_stress": {"[1 0 0]": {"HSE06": -81, "DD-r²SCAN": -86, "r²SCAN": -84}}}}, {"charge": 0, "net_spin_μB": 1, "structure_in_HSE06": {"point_group_within_0.04_Å": "1", "in_words": "One La has 6 O at 2.30 to 2.49 Å and 1 O at 2.81 Å, and lies 0.24 Å from a site of Hf, which in the perfect crystal has 7 neighbours at a mean 2.15 Å. A site of O, which in the perfect crystal has 3 neighbours at a mean 2.11 Å, is empty, with 1 La at 1.82 Å, 1 Zr at 2.26 Å and 1 Hf at 2.27 Å from its middle. The largest moments, in μB, are 0.31 on Zr, 0.22 on La and 0.17 on Hf.", "nearest_atoms_Å": ["La 0.36 -0.75 0.35", "Hf -2.21 1.85 0.37", "Zr 0.21 1.82 -2.28", "O -0.97 -2.05 1.70", "O 2.34 0.18 -0.46", "O 1.12 0.13 2.41", "O -1.17 -2.04 -0.99", "O 1.65 -2.37 -0.96", "O 1.79 -2.31 1.68", "O -1.45 0.66 1.97"]}, "Bader_charges_and_volumes_in_HSE06": "La +2.05 e and 18.1 Å³", "elastic_dipole_eV": {"HSE06": [11.1, 12.1, 13.6, -0.7, 1.7, 0.8], "DD-r²SCAN": [12.1, 12.7, 14.1, -0.4, 1.9, 0.8], "r²SCAN": [11.5, 12.1, 13.7, -0.5, 1.6, 0.8]}, "relaxation_volume_Å3": {"HSE06": 9.1, "DD-r²SCAN": 9.2, "r²SCAN": 9.3}, "slopes_of_the_formation_energy": {"meV_per_%_of_biaxial_strain": {"(0 0 1)": {"HSE06": -152, "DD-r²SCAN": -163, "r²SCAN": -154}}, "meV_per_%_of_strain_under_uniaxial_stress": {"[1 0 0]": {"HSE06": -53, "DD-r²SCAN": -58, "r²SCAN": -55}}}}, {"charge": -1, "net_spin_μB": 0, "structure_in_HSE06": {"point_group_within_0.1_Å": "1", "in_words": "One La has 6 O at 2.31 to 2.53 Å and 1 O at 2.86 Å, and lies 0.25 Å from a site of Hf, which in the perfect crystal has 7 neighbours at a mean 2.15 Å. A site of O, which in the perfect crystal has 3 neighbours at a mean 2.11 Å, is empty, with 1 La at 1.81 Å, 1 Hf at 2.16 Å and 1 Zr at 2.16 Å from its middle.", "nearest_atoms_Å": ["La 0.36 -0.75 0.35", "Hf -2.11 1.81 0.32", "Zr 0.15 1.78 -2.20", "O -0.97 -2.06 1.71", "O 2.36 0.17 -0.46", "O 1.12 0.12 2.42", "O -1.17 -2.06 -0.97", "O 1.66 -2.38 -0.96", "O 1.81 -2.33 1.69", "O -1.48 0.67 2.02"]}, "Bader_charges_and_volumes_in_HSE06": "La +2.02 e and 17.7 Å³", "elastic_dipole_eV": {"HSE06": [10.2, 16.4, 15.2, -1.9, 1.6, 1.0], "DD-r²SCAN": [11.5, 17.4, 16.0, -1.7, 1.8, 1.1], "r²SCAN": [10.6, 16.3, 15.3, -1.6, 1.5, 1.0]}, "relaxation_volume_Å3": {"HSE06": 10.1, "DD-r²SCAN": 10.4, "r²SCAN": 10.4}, "relaxation_volume_with_the_Fermi_level_at_the_conduction_band_Å3": {"HSE06": 8.4, "DD-r²SCAN": 8.3, "r²SCAN": 8.3}, "slopes_of_the_formation_energy": {"meV_per_%_of_biaxial_strain": {"(0 0 1)": {"HSE06": -177, "DD-r²SCAN": -193, "r²SCAN": -177}}, "meV_per_%_of_strain_under_uniaxial_stress": {"[1 0 0]": {"HSE06": -30, "DD-r²SCAN": -35, "r²SCAN": -31}}}}], "levels": [{"transition": "(+1/0)", "above_the_valence_band_eV": {"HSE06": 3.92, "DD-r²SCAN": 4.25, "r²SCAN": 3.12}, "growth_of_its_distance_from_the_valence_band_meV_per_GPa": {"HSE06": 0, "DD-r²SCAN": 3, "r²SCAN": 2}, "growth_of_its_distance_from_the_conduction_band_meV_per_GPa": {"HSE06": 11, "DD-r²SCAN": 11, "r²SCAN": 11}}, {"transition": "(0/-1)", "above_the_valence_band_eV": {"HSE06": 4.54, "DD-r²SCAN": 4.99, "r²SCAN": 3.78}, "growth_of_its_distance_from_the_valence_band_meV_per_GPa": {"HSE06": 7, "DD-r²SCAN": 8, "r²SCAN": 7}, "growth_of_its_distance_from_the_conduction_band_meV_per_GPa": {"HSE06": 4, "DD-r²SCAN": 6, "r²SCAN": 6}}], "agreement_of_the_methods": "Each of the defect's volumes and slopes has 3 methods. Of the 14 that aren't close to zero, they agree on every sign, and their range is a median 5% of the largest size. They agree on the order of the charges' volumes.", "series_in_HSE06": {"hydrostatic_pressure": {"volume_change_%": [-1.5, 0.0, 1.5], "pressure_GPa": [3.38, 0.0, -3.06], "band_gap_eV": [5.668, 5.627, 5.598], "charge_+1": {"change_in_formation_energy_meV": [176, 0, -186], "the_same_at_the_conduction_band_meV": [217, 0, -214], "mean_distance_from_La_to_its_6_nearest_O_Å": [2.363, 2.369, 2.376], "mean_distance_from_an_empty_site_of_O_to_its_neighbours_Å": [2.187, 2.208, 2.229]}, "charge_0": {"change_in_formation_energy_meV": [182, 0, -184], "mean_distance_from_La_to_its_6_nearest_O_Å": [2.383, 2.391, 2.399], "mean_distance_from_an_empty_site_of_O_to_its_neighbours_Å": [2.099, 2.118, 2.137]}, "charge_-1": {"change_in_formation_energy_meV": [206, 0, -203], "mean_distance_from_La_to_its_6_nearest_O_Å": [2.397, 2.405, 2.414], "mean_distance_from_an_empty_site_of_O_to_its_neighbours_Å": [2.03, 2.045, 2.06]}, "(+1/0)_above_the_valence_band_eV": [3.928, 3.922, 3.924], "(0/-1)_above_the_valence_band_eV": [4.562, 4.537, 4.518]}, "biaxial_strain_on_(0 0 1)": {"strain_%": [-2.0, -1.0, 0.0, 1.0, 2.0], "stress_GPa": [-10.21, -4.89, 0.0, 4.36, 8.01], "volume_change_per_unit_strain": 1.42, "band_gap_eV": [5.648, 5.638, 5.627, 5.625, 5.643], "rise_of_the_valence_top_beyond_its_mean_slope_meV": [0, -1, 0, -4, -19], "charge_+1": {"change_in_formation_energy_meV": [222, 119, 0, -135, -284], "the_same_at_the_conduction_band_meV": [243, 131, 0, -136, -267], "mean_distance_from_La_to_its_6_nearest_O_Å": [2.36, 2.364, 2.369, 2.376, 2.384], "mean_distance_from_an_empty_site_of_O_to_its_neighbours_Å": [2.171, 2.19, 2.208, 2.226, 2.245]}, "charge_0": {"change_in_formation_energy_meV": [279, 147, 0, -155, -310], "mean_distance_from_La_to_its_6_nearest_O_Å": [2.376, 2.383, 2.391, 2.4, 2.409], "mean_distance_from_an_empty_site_of_O_to_its_neighbours_Å": [2.087, 2.102, 2.118, 2.134, 2.148]}, "charge_-1": {"change_in_formation_energy_meV": [332, 174, 0, -177, -341], "mean_distance_from_La_to_its_6_nearest_O_Å": [2.388, 2.397, 2.405, 2.415, 2.425], "mean_distance_from_an_empty_site_of_O_to_its_neighbours_Å": [2.021, 2.033, 2.045, 2.057, 2.068]}, "(+1/0)_above_the_valence_band_eV": [3.979, 3.95, 3.922, 3.902, 3.896], "(0/-1)_above_the_valence_band_eV": [4.59, 4.564, 4.537, 4.515, 4.506]}, "uniaxial_stress_along_[1 0 0]": {"strain_%": [-1.0, 0.0, 1.0], "stress_GPa": [-3.24, 0.0, 2.98], "volume_change_per_unit_strain": 0.55, "band_gap_eV": [5.607, 5.627, 5.648], "charge_+1": {"change_in_formation_energy_meV": [79, 0, -82], "the_same_at_the_conduction_band_meV": [59, 0, -61], "mean_distance_from_La_to_its_6_nearest_O_Å": [2.367, 2.369, 2.372], "mean_distance_from_an_empty_site_of_O_to_its_neighbours_Å": [2.2, 2.208, 2.216]}, "charge_0": {"change_in_formation_energy_meV": [52, 0, -54], "mean_distance_from_La_to_its_6_nearest_O_Å": [2.388, 2.391, 2.394], "mean_distance_from_an_empty_site_of_O_to_its_neighbours_Å": [2.11, 2.118, 2.125]}, "charge_-1": {"change_in_formation_energy_meV": [28, 0, -32], "mean_distance_from_La_to_its_6_nearest_O_Å": [2.402, 2.405, 2.409], "mean_distance_from_an_empty_site_of_O_to_its_neighbours_Å": [2.039, 2.045, 2.051]}, "(+1/0)_above_the_valence_band_eV": [3.895, 3.922, 3.95], "(0/-1)_above_the_valence_band_eV": [4.514, 4.537, 4.559]}}, "run_times": ["HSE06 relaxation and search for lower states of the perfect supercell, in the DFT code (144 atoms): 38 s on one H100.", "HSE06 relaxation and search for lower states, in the DFT code, 3 runs (143 atoms): 33 to 68 s each on one H100.", "HSE06 relaxations and searches for lower states under strain of the perfect supercell, in the DFT code, 2 runs (144 atoms): 71 to 140 s each on one H200.", "HSE06 relaxations and searches for lower states under strain of the perfect supercell, in the DFT code (144 atoms): 72 s on one H100.", "HSE06 relaxations and searches for lower states under strain, in the DFT code, 3 runs (143 atoms): 214 to 320 s each on one H100.", "DD-r²SCAN relaxation and search for lower states of the perfect supercell, in the DFT code (144 atoms): 51 s on one H100.", "DD-r²SCAN relaxation and search for lower states, in the DFT code, 3 runs (143 atoms): 57 to 66 s each on one H100.", "r²SCAN relaxation and search for lower states of the perfect supercell, in the DFT code (144 atoms): 185 s on 8 vCPUs (AMD EPYC).", "r²SCAN relaxation and search for lower states, in the DFT code, 3 runs (143 atoms): 276 to 544 s each on 8 vCPUs (Intel Xeon)."]}